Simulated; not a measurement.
{"formula": "FrPb2F5", "space_group": "I4/mmm", "property": "electric field gradients and quadrupole couplings", "method": {"name": "r²SCAN+rVV10", "program": "dft", "known_error": "In our tests on 74 crystals, 83 quadrupole couplings of various elements lay typically 10% from the measured ones, and within 25% four times in five, though small ones can be far off."}, "notes": ["The gradients are for atoms at rest. Vzz is the tensor's principal value of largest size. A site's number counts its element's sites in the structure's order.", "Spin–orbit coupling is left out, which can move the gradients at and beside Pb. In our tests it moved some heavy elements' by next to nothing, and Bi's in Bi₂Se₃ by over half.", "We haven't compared a gradient at Fr and Pb with measurement, so the known error doesn't cover it.", "The remaining notes are on the crystal's structure and ground state.", "Nearly all the compounds of Fr from which the hull is built are copies of like elements' compounds, so a missing competing phase is likelier than usual.", "Without spin–orbit coupling, the gap in r²SCAN+rVV10 of a halide of Tl or Pb is typically about 10% too narrow.", "With spin–orbit coupling a gap in r²SCAN+rVV10 is usually too narrow, so it needn't be nearer the real one than the gap without."], "values": {"sites": {"Fr": {"Vzz_1e21_V_per_m2": 3.38, "asymmetry": 0.0}, "Pb": {"Vzz_1e21_V_per_m2": 2.0, "asymmetry": 0.0}, "F1": {"Vzz_1e21_V_per_m2": 10.6, "asymmetry": 0.0, "Vzz_axis": "along c (towards a neighbouring Pb)"}, "F2": {"Vzz_1e21_V_per_m2": 6.36, "asymmetry": 0.28, "Vzz_axis": "at right angles to c (towards a neighbouring Pb)"}}}, "structure": {"cell": {"a": 4.732, "c": 13.626}, "sites": [["Fr", "2a", 0, 0, 0], ["Pb", "4e", 0, 0, 0.3286], ["F", "2b", 0, 0, 0.5], ["F", "8g", 0, 0.5, 0.1432]], "relaxed_in": "r²SCAN+rVV10", "starting_structure": "a guess, made by putting other elements into another crystal's structure, with its cell estimated from like compounds, by learned potentials and a fit to DFT's volumes"}, "ground_state": {"method": "r²SCAN+rVV10", "program": "dft", "energy_above_hull_meV_per_atom": 25, "magnetic_order": "none"}, "notes_on_the_results": {"notes": ["By Löwdin's projections, F1's p orbital along the axis of Vzz holds 1.76 electrons, and the two across it 1.95 each on average; F2's p orbital along the axis of Vzz holds 1.80 electrons, and the two across it 1.94 each on average. These counts move charge from anions to cations, so they compare only between sites with like neighbours, and to about 0.03 electron. In our tests an imbalance of under 0.2 electron followed the gradient poorly."]}, "run_times": {"this_property": ["r²SCAN+rVV10 single point with electric field gradients (8 atoms, 243 k-points): 18 s on 4 vCPUs (Intel Xeon).", "r²SCAN+rVV10 single point (8 atoms, 243 k-points): 20 s on 4 vCPUs (Intel Xeon).", "Together these used 2.5 vCPU-minutes."]}}